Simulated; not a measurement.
{"series": "Wet etching by H₂O₂ with H₃O⁺, as an oxidant, with 3 further water molecules: Si(GeH₃)–GeH₃, with H or OH on the centre", "what_changes": "the number of OH groups on the centre", "about": "These values are gathered from the members' own records, and the series may have further members that aren't given here. A pair of members is compared in the methods that have both. The methods disagree on it if two put it in opposite orders, each by more than any stated margin, and it's otherwise too close to tell if one is within that margin. Signs are counted likewise. A percentage is null where the mean size is within the margin. Agreement between methods doesn't show that they're right.", "quantities": [{"quantity": "the free-energy barrier at 25 °C, in kJ/mol, as the largest rise from the separate reactants, their complex or an intermediate", "methods_and_checks": ["Each cluster is a free molecule, whose name gives the bond that breaks after a dash, or as atoms 1 and 2 of its SMILES, and one step's rate isn't a film's etch rate. The functionals' values are def2-TZVPD single points by PySCF 2.15.1, in SMD water unless another continuum is named, on B3LYP-D4's structures, which a learned potential proposed, and with B3LYP-D4's vibrations. Any CCSD(T) is Psi4 1.11's DLPNO, with MP2's correction to the basis limit and ωB97M-V's solvation. The separate reactants are the cluster alone, and the etchant with its waters, each at 1 mol/L but for water, which is pure. Every method's barrier is along the path whose top is the lowest found by ωB97M-V, though it may start from a minimum beside that path, and every method's highest free energy is on that same path, which needn't be the lowest by the other methods. These calculations missed their check against measurements. ωB97M-V's barriers are 13 kJ/mol (17%) off on average for molecules in water, and order 49 of 53 clearly different pairs rightly, but its differences are about as far off as the measured ones are large. Against films' etch rates it's 27 kJ/mol (30%) off for Si, Ge and their compounds, and 44 (54%) too low for metals' oxides. It orders only 24 of 35 clear pairs of films rightly, and wrongly makes nitride faster than silica in dilute HF, and Ge slower than Si in H₂O₂.", "In our oxidations by peroxides, ωB97M-V is on average 14 kJ/mol (about 12% of the barrier) above CCSD(T) at 100 highest saddles whose O–O is over 1.7 Å, by up to 49, but on average level with it at 292 shorter ones. So a barrier with a long O–O is probably too high, and its choice between two mechanisms with unlike O–O lengths is unreliable.", "The products' complex is the lowest oxidised form that was found, which may lie further steps beyond the last saddle.", "The etchant's parts start together, and the cost of bringing them together from a dilute bath is left out."], "members": [{"member": "SiH₂(GeH₃)–GeH₃", "note": "Oxidation in one step. Its zero leaves out the coming together of H₂O₂ and H₃O⁺ from a dilute bath, whose free energy is +17 kJ/mol by ωB97M-V at 1 mol/L, from three waters round each.", "ωB97M-V": 138.3, "PBE0-D3(BJ)": 127.6, "r²SCAN-D4": 101.3, "LC-ωPBE-D3(BJ)": 158.0, "ωB97M-V in C-PCM": 145.5}, {"member": "Si(GeH₃)(OH)₂–GeH₃", "note": "Oxidation in several steps. Its zero leaves out the coming together of H₂O₂ and H₃O⁺ from a dilute bath, whose free energy is +17 kJ/mol by ωB97M-V at 1 mol/L, from three waters round each.", "ωB97M-V": 86.8, "PBE0-D3(BJ)": 70.2, "r²SCAN-D4": 52.9, "LC-ωPBE-D3(BJ)": 103.1, "ωB97M-V in C-PCM": 77.3}], "agreement": {"margin": 4.0, "all methods": {"on_each_member's_sign": {"agree": 2, "disagree": 0}, "on_each_pair's_order": {"agree": 1, "disagree": 0}}, "PBE0-D3(BJ) against ωB97M-V": {"on_each_member's_sign": {"agree": 2, "disagree": 0}, "on_each_pair's_order": {"agree": 1, "disagree": 0}, "mean_difference": -13.7, "mean_absolute_difference_as_percent_of_the_mean_size": 12.1, "mean_absolute_difference_in_changes_between_members_as_percent_of_their_mean_size": 11.5}, "r²SCAN-D4 against ωB97M-V": {"on_each_member's_sign": {"agree": 2, "disagree": 0}, "on_each_pair's_order": {"agree": 1, "disagree": 0}, "mean_difference": -35.5, "mean_absolute_difference_as_percent_of_the_mean_size": 31.5, "mean_absolute_difference_in_changes_between_members_as_percent_of_their_mean_size": 6.0}, "LC-ωPBE-D3(BJ) against ωB97M-V": {"on_each_member's_sign": {"agree": 2, "disagree": 0}, "on_each_pair's_order": {"agree": 1, "disagree": 0}, "mean_difference": 18.0, "mean_absolute_difference_as_percent_of_the_mean_size": 16.0, "mean_absolute_difference_in_changes_between_members_as_percent_of_their_mean_size": 6.6}, "ωB97M-V in C-PCM against ωB97M-V": {"on_each_member's_sign": {"agree": 2, "disagree": 0}, "on_each_pair's_order": {"agree": 1, "disagree": 0}, "mean_difference": -1.15, "mean_absolute_difference_as_percent_of_the_mean_size": 7.4, "mean_absolute_difference_in_changes_between_members_as_percent_of_their_mean_size": 32.4}}}, {"quantity": "the path's highest free energy above the separate reactants at 25 °C, in kJ/mol", "methods_and_checks": ["Each cluster is a free molecule, whose name gives the bond that breaks after a dash, or as atoms 1 and 2 of its SMILES, and one step's rate isn't a film's etch rate. The functionals' values are def2-TZVPD single points by PySCF 2.15.1, in SMD water unless another continuum is named, on B3LYP-D4's structures, which a learned potential proposed, and with B3LYP-D4's vibrations. Any CCSD(T) is Psi4 1.11's DLPNO, with MP2's correction to the basis limit and ωB97M-V's solvation. The separate reactants are the cluster alone, and the etchant with its waters, each at 1 mol/L but for water, which is pure. Every method's barrier is along the path whose top is the lowest found by ωB97M-V, though it may start from a minimum beside that path, and every method's highest free energy is on that same path, which needn't be the lowest by the other methods. These calculations missed their check against measurements. ωB97M-V's barriers are 13 kJ/mol (17%) off on average for molecules in water, and order 49 of 53 clearly different pairs rightly, but its differences are about as far off as the measured ones are large. Against films' etch rates it's 27 kJ/mol (30%) off for Si, Ge and their compounds, and 44 (54%) too low for metals' oxides. It orders only 24 of 35 clear pairs of films rightly, and wrongly makes nitride faster than silica in dilute HF, and Ge slower than Si in H₂O₂.", "In our oxidations by peroxides, ωB97M-V is on average 14 kJ/mol (about 12% of the barrier) above CCSD(T) at 100 highest saddles whose O–O is over 1.7 Å, by up to 49, but on average level with it at 292 shorter ones. So a barrier with a long O–O is probably too high, and its choice between two mechanisms with unlike O–O lengths is unreliable.", "The products' complex is the lowest oxidised form that was found, which may lie further steps beyond the last saddle.", "The etchant's parts start together, and the cost of bringing them together from a dilute bath is left out."], "members": [{"member": "SiH₂(GeH₃)–GeH₃", "ωB97M-V": 138.3, "PBE0-D3(BJ)": 127.6, "r²SCAN-D4": 101.3, "LC-ωPBE-D3(BJ)": 158.0, "ωB97M-V in C-PCM": 145.5}, {"member": "Si(GeH₃)(OH)₂–GeH₃", "ωB97M-V": 86.8, "PBE0-D3(BJ)": 70.2, "r²SCAN-D4": 52.9, "LC-ωPBE-D3(BJ)": 103.1, "ωB97M-V in C-PCM": 77.3}], "agreement": {"margin": 4.0, "all methods": {"on_each_member's_sign": {"agree": 2, "disagree": 0}, "on_each_pair's_order": {"agree": 1, "disagree": 0}}, "PBE0-D3(BJ) against ωB97M-V": {"on_each_member's_sign": {"agree": 2, "disagree": 0}, "on_each_pair's_order": {"agree": 1, "disagree": 0}, "mean_difference": -13.7, "mean_absolute_difference_as_percent_of_the_mean_size": 12.1, "mean_absolute_difference_in_changes_between_members_as_percent_of_their_mean_size": 11.5}, "r²SCAN-D4 against ωB97M-V": {"on_each_member's_sign": {"agree": 2, "disagree": 0}, "on_each_pair's_order": {"agree": 1, "disagree": 0}, "mean_difference": -35.5, "mean_absolute_difference_as_percent_of_the_mean_size": 31.5, "mean_absolute_difference_in_changes_between_members_as_percent_of_their_mean_size": 6.0}, "LC-ωPBE-D3(BJ) against ωB97M-V": {"on_each_member's_sign": {"agree": 2, "disagree": 0}, "on_each_pair's_order": {"agree": 1, "disagree": 0}, "mean_difference": 18.0, "mean_absolute_difference_as_percent_of_the_mean_size": 16.0, "mean_absolute_difference_in_changes_between_members_as_percent_of_their_mean_size": 6.6}, "ωB97M-V in C-PCM against ωB97M-V": {"on_each_member's_sign": {"agree": 2, "disagree": 0}, "on_each_pair's_order": {"agree": 1, "disagree": 0}, "mean_difference": -1.15, "mean_absolute_difference_as_percent_of_the_mean_size": 7.4, "mean_absolute_difference_in_changes_between_members_as_percent_of_their_mean_size": 32.4}}}]}